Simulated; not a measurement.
{"formula": "NaRuO2F2", "space_group": "P2_1/c", "property": "magnetic ground state among collinear orders", "method": {"name": "r²SCAN", "program": "dft", "known_error": "On insulators without a U in our tests, it told rightly whether a magnet has a net moment or is an antiferromagnet in 124 of 135, missed measured ordered moments by 0.4 μB on average, and gave an order to 9 of 22 that really have none. Its competing phases and elements may have used any of our builds. Put on one zero, their energies agreed within 0.13 meV per atom in nine of ten, but about one magnetic run in fifty ended in another state."}, "notes": ["The moments are spins alone, and a site's is that within a sphere whose radius is about 0.4 of its atom's shortest bond. That holds only a third to three quarters of a 4d or 5d ion's spin.", "A label such as O1 counts that element's sites, in the structure's order."], "caution": "Some of these results are doubtful; see the notes after them.", "structure": {"cell": {"a": 7.925, "b": 5.258, "c": 7.184, "beta": 100.61}, "sites": [["Na", "4e", 0.1356, 0.208, 0.3891], ["Ru", "4e", 0.3505, 0.7356, 0.2101], ["O", "4e", 0.3339, 0.6424, 0.9512], ["O", "4e", 0.4589, 0.0636, 0.8047], ["F", "4e", 0.1291, 0.5449, 0.1904], ["F", "4e", 0.1969, 0.0235, 0.1218]], "relaxed_in": "r²SCAN", "starting_structure": "a guess, made by putting other elements into another crystal's structure, and relaxing or resizing it with learned potentials"}, "values": {"magnetic_order": "antiferromagnetic", "kind_of_order_is_decided_in_this_method": true, "net_moment_μB_per_formula_unit": 0.0, "site_moments_μB": {"Ru": [1.14, -1.14], "O1": [0.05, -0.05]}, "list_of_orders": [{"order": "spins opposed in all of the Ru–Ru pairs at 3.54 Å, all at 3.59 Å, none at 6.29 Å and all at 6.34 Å", "energy_meV_per_magnetic_atom": -218}, {"order": "the ground state's order (spins opposed in all of the Ru–Ru pairs at 3.54 Å, all at 3.59 Å, all at 6.29 Å and none at 6.34 Å)", "energy_meV_per_magnetic_atom": -218}, {"order": "spins opposed in half of the Ru–Ru pairs at 3.54 Å, half at 3.59 Å, half at 6.29 Å and none at 6.34 Å", "energy_meV_per_magnetic_atom": -77}, {"order": "spins opposed in half of the Ru–Ru pairs at 3.54 Å, half at 3.59 Å, half at 6.29 Å and all at 6.34 Å", "energy_meV_per_magnetic_atom": -77}, {"order": "parallel spins (0.7 μB on Ru)", "energy_meV_per_magnetic_atom": 0}]}, "ground_state": {"method": "r²SCAN", "program": "dft", "energy_above_hull_meV_per_atom": 0}, "notes_on_the_results": {"notes": ["By their coarse meshes of k-points, the list's energies can be several meV off.", "Spins are opposed in all of the Ru–Ru pairs at 3.51 Å and in all at 3.60 Å. The spins form alternating (101) layers, 2.4 Å apart. The pairs that O bridges at over 140° are Ru–O–Ru at 3.51 Å (142°) and 3.60 Å (144°), all opposed.", "This is the lowest state found from 17 collinear starts. The list's distances and energies, per Ru, are from rougher runs with fewer k-points, on the structure relaxed from parallel spins. With the two compared states relaxed and with the full k-points, this state lies 233 meV per Ru below parallel spins. The list leaves out further states, from −72 up. In the list, the states at −77 and 0 are metals.", "Without a U, the gap in r²SCAN of a compound with moments on an open d shell can be several times too narrow.", "The ground state leaves out spin–orbit coupling, which is strong on Ru, and can change or remove the moments, and with them the order and any gap."]}}